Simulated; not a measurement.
{"material": "R-3m RbSmSe₂(10-14) on C2/c SrGa₄O₇(001)", "family": "junctions of semiconductors and insulators", "design": {"substrate": "SrGa4O7", "film": "RbSmSe2", "fit": 1}, "method": "One abrupt interface between two stoichiometric slabs in vacuum, at 0 K, with the film strained to the substrate. Indices are on the axes of each space group's standard setting. Each crystal was relaxed beforehand in r²SCAN+rVV10 in VASP. The learned potential PET-MAD ranked its faces and endings, and with D3 chose the arrangement, and but for magnetic metals and some other magnets set the film's thinning and inner displacements and each slab's far face, which DFT holds as they are. r²SCAN+rVV10 in our DFT code (PAW, 480 eV, dipole correction) relaxed up to 6 Å on each side of the interface, and the same atoms of each slab alone, for up to three pairs of endings. The values are those of the pair with the highest work of separation less the cost of its two cuts, which is the potential's less what the bare slabs gain in DFT. Band edges are those of the unstrained bulk crystals in HSE06, plus any spin–orbit shift from r²SCAN in VASP, lined up by the atoms' potentials in each slab's middle, and followed to the interface along any field there.", "check_against_measurements": {"summary": "The valence offsets were compared with published measurements on 103 pairs, whatever face was measured, and the conduction offsets on 40, many of them derived from measured gaps. They were 0.91 and 0.93 eV off (root mean square). Half of the valence offsets were within 0.38 eV, but 19 missed by over 1 eV, and the worst by 3.9 eV. Sorted afterwards, those with a face that is said to be made neutral by a partly filled plane, or with a warning of a field, did no better than predicting no change, and those with a gap of over 6 eV were about 1.2 eV off. The work and the dipole are unchecked. About a fifth of the library was added after this comparison: most of its magnets, ordered alloys and semimetals, every crystal of over 24 atoms, and those with Pr, Nd or a noble gas.", "properties": {"valence offset": {"bar": "missed, with a mean error in a change of 0.92 eV, against a bar of 0.35 and 1.76 for predicting no change", "least_change_taken_as_resolved": "0.95 eV"}, "conduction offset": {"bar": "missed, with a mean error in a change of 0.70 eV, against a bar of 0.35 and 1.42 for predicting no change", "least_change_taken_as_resolved": "0.95 eV"}}}, "known_limit": "Where our DFT code holds a lanthanide's 4f shell in the core, it uses pslibrary's PAW files with an added f projector. That projector was set by agreement with VASP, so a repeat in VASP isn't wholly independent.", "warnings": ["The 4f electrons of Sm are held in the core, as for a trivalent atom, by pslibrary's PAW files with an added f projector that was set by agreement with VASP.", "Nothing tests how far the two crystals would react in time, or whether this interface could be grown. Other faces, endings or oxygen contents can give very different values."], "caution": "Some of these results are doubtful; see the notes after them.", "substrate": {"formula": "SrGa4O7", "space_group": "C2/c", "lattice_lengths_A": [13.459, 9.214, 5.705], "face": "(001)", "cells_in_the_ending": 1, "outer_planes_before_relaxing": "O₂, O at 0.5 Å, SrGa₂O at 1.0 Å, Ga₂ at 1.2 Å", "on_the_relaxed_bare_face": "each element's outermost atom lies at a depth of 0.0 Å for O, 0.7 Å for Sr and 0.8 Å for Ga", "hse06_gap_eV": 4.37, "r2scan_rvv10_gap_without_spin_orbit_coupling_eV": 3.16, "spin_orbit_coupling_included": true, "bare_ionisation_energy_eV": 7.86, "bare_electron_affinity_eV": 3.48}, "film": {"formula": "RbSmSe2", "space_group": "R-3m", "lattice_lengths_A": [4.289, 4.289, 23.726], "face": "(10-14)", "cells_in_the_ending": 1, "outer_planes_before_relaxing": "RbSmSe, Se at 0.4 Å", "on_the_relaxed_bare_face": "each element's outermost atom lies at a depth of 0.0 Å for Rb, 0.0 Å for Se and 0.4 Å for Sm", "note": "The lattice lengths are the unstrained crystal's, and the bare levels the strained film's.", "hse06_gap_eV": 2.51, "r2scan_rvv10_gap_without_spin_orbit_coupling_eV": 2.19, "spin_orbit_coupling_included": true, "bare_ionisation_energy_eV": 4.96, "bare_electron_affinity_eV": 2.45}, "fit": "3 cells of RbSmSe₂(10-14) on 2 of SrGa₄O₇(001), with [20-2-1] along [010], in 124.0 Å² and 240 atoms; the film is strained by +4.6% and −1.3% in the plane and −0.3% along its normal", "values": {"valence_offset_eV": 2.07, "conduction_offset_eV": 0.21, "work_of_separation_J_per_m2": 0.85, "shortest_distance_across_A": 2.24, "interface_dipole_eV": -0.83, "alignment": "staggered (type II), with the lower conduction edge in SrGa₄O₇ and the higher valence edge in RbSmSe₂"}, "standard_errors": {}, "definitions": {"valence_offset_eV": "The film's valence edge less the substrate's.", "conduction_offset_eV": "The film's conduction edge less the substrate's.", "work_of_separation_J_per_m2": "The energy to part the interface into two relaxed slabs, with the film still strained.", "shortest_distance_across_A": "The shortest distance between an atom of the substrate and one of the film.", "interface_dipole_eV": "How far joining raises the film's levels against the substrate's, from where a common vacuum level puts them."}, "search": ["the learned potential PET-MAD, with D3's dispersion, relaxed 32 placings, and has a work of separation of 0.91 J/m² for this one", "SrGa₄O₇ ends, before relaxing and in one cell of its face, in O₂, O at 0.5 Å, SrGa₂O at 1.0 Å, Ga₂ at 1.2 Å", "RbSmSe₂ ends, before relaxing and in one cell of its face, in RbSmSe, Se at 0.4 Å", "the potential has no spin, and was given Y in place of Sm"], "other_endings": [], "bonding": "shortest distance across 2.24 Å (Sm–O, the film's atom first); contacts within 1.17 times their covalent radii and 0.7 Å of both atoms' shortest: Sm–O 2.4 per nm² at 2.24–2.45 Å, Se–Ga 1.6 per nm² at 2.43–2.50 Å, Rb–O 3.2 per nm² at 2.71–3.15 Å, Se–Sr 1.6 per nm² at 3.18–3.19 Å, Rb–Ga 1.6 per nm² at 3.42–3.57 Å", "structure": {"cell_A": [[-5.205, 7.603, 0.0], [-11.106, -7.603, 0.0], [0.0, 0.0, 50.4]], "symbols": "O O O Ga Ga Sr O Ga Ga O O O O O O Ga Ga Sr O Ga Ga O O O O O O Ga Ga Sr O Ga Ga O O O O O O Ga Ga Sr O Ga Ga O O O O O O Ga Ga Sr O Ga Ga O O O O O O Ga Ga Sr O Ga Ga O O O O O O Ga Ga Sr O Ga Ga O O O O O O Ga Ga Sr O Ga Ga O O O O O O Ga Ga Sr O Ga Ga O O O O O O Ga Ga Sr O Ga Ga O O O O O O Ga Ga Sr O Ga Ga O O O O O O Ga Ga Sr O Ga Ga O O O O O O Ga Ga Sr O Ga Ga O O O O O O Ga Ga Sr O Ga Ga O O O Se Rb Sm Se Se Rb Sm Se Se Rb Sm Se Se Rb Sm Se Se Rb Sm Se Se Rb Sm Se Se Rb Sm Se Se Rb Sm Se Se Rb Sm Se Se Rb Sm Se Se Rb Sm Se Se Rb Sm Se Se Rb Sm Se Se Rb Sm Se Se Rb Sm Se Se Rb Sm Se Se Rb Sm Se Se Rb Sm Se", "substrate_atoms": 168, "positions_from_the_learned_potential_A": [[-13.19, -4.37, 7.41], [-7.63, 1.13, 7.19], [-14.92, -1.84, 7.49], [-6.71, 2.21, 8.16], [-10.42, -2.1, 8.58], [-2.93, 1.29, 8.02], [-9.66, -0.72, 7.77], [-4.88, 7.07, 7.94], [-13.77, -2.96, 8.27], [-9.63, -3.7, 8.65], [-12.21, -1.94, 8.93], [-5.35, 1.52, 9.2], [-3.29, 4.15, 9.99], [-15.79, -0.24, 9.91], [-1.96, 1.44, 10.28], [-6.05, 0.48, 10.56], [-12.02, -1.86, 10.78], [-5.52, 3.82, 10.85], [-10.13, -1.61, 10.56], [-9.21, 0.0, 10.85], [-2.4, 3.01, 11.09], [-13.04, -0.57, 11.47], [-12.1, -3.48, 11.7], [-6.46, 1.71, 11.88], [-3.5, 2.66, 12.52], [-0.72, 0.22, 12.71], [-5.15, 4.93, 12.99], [-7.55, 1.4, 13.3], [-11.84, -3.2, 13.54], [-4.31, 0.54, 13.58], [-11.03, -1.56, 13.58], [-9.21, -1.4, 13.61], [-3.94, 3.87, 13.85], [-11.05, -4.69, 14.16], [-13.47, -2.92, 14.44], [-6.58, 0.55, 14.64], [-4.63, 2.94, 15.26], [-8.85, -1.19, 15.46], [-3.11, 0.58, 15.74], [-15.43, -0.38, 16.05], [-13.11, -2.72, 16.29], [-6.9, 2.95, 16.32], [-11.29, -2.55, 16.32], [-10.47, -0.91, 16.36], [-3.66, 2.09, 16.59], [-14.22, -1.44, 16.9], [-2.33, 3.27, 17.19], [-7.71, 0.84, 17.38], [-4.78, 1.78, 18.01], [-10.15, -0.65, 18.2], [-6.43, 4.06, 18.49], [-0.67, 0.53, 18.8], [-13.12, -4.07, 19.03], [-13.74, -0.34, 19.07], [-12.3, -2.44, 19.07], [-10.48, -2.27, 19.1], [-5.22, 3.0, 19.34], [-12.33, -5.57, 19.65], [-3.64, 3.81, 19.93], [-16.01, -0.32, 20.13], [-5.88, 2.1, 20.79], [-10.18, -2.06, 20.95], [-12.46, -0.15, 21.13], [-5.62, 6.36, 21.51], [-3.33, 4.0, 21.74], [-11.1, -5.44, 21.8], [-12.63, -3.4, 21.76], [-11.87, -1.74, 21.73], [-4.88, 1.22, 22.09], [-4.43, 5.28, 22.38], [-3.53, 2.41, 22.71], [-9.05, -0.17, 22.95], [-6.09, 1.11, 23.47], [-11.88, -1.4, 23.56], [-10.75, -4.56, 24.15], [-10.44, -0.37, 24.15], [-3.11, 2.78, 24.54], [-14.74, -1.26, 24.4], [-13.31, -3.28, 24.93], [-11.47, -2.98, 24.75], [-6.16, 2.65, 24.39], [-2.39, 1.24, 25.17], [-4.77, 3.39, 25.16], [-10.05, -1.86, 25.26], [-10.24, 3.23, 7.41], [-10.58, -6.47, 7.19], [-6.77, -1.84, 7.49], [-9.66, -5.4, 8.16], [-7.47, 5.5, 8.58], [-11.09, 1.29, 8.02], [-1.51, -0.72, 7.77], [-7.83, -0.53, 7.94], [-5.62, -2.96, 8.27], [-6.68, 3.9, 8.65], [-4.06, -1.94, 8.93], [-13.51, 1.52, 9.2], [-6.24, -3.46, 9.99], [-7.64, -0.24, 9.91], [-10.12, 1.44, 10.28], [-14.21, 0.48, 10.56], [-3.87, -1.86, 10.78], [-8.47, -3.78, 10.85], [-7.18, 6.0, 10.56], [-1.06, 0.0, 10.85], [-10.56, 3.01, 11.09], [-4.88, -0.57, 11.47], [-9.15, 4.13, 11.7], [-9.41, -5.89, 11.88], [-11.66, 2.66, 12.52], [-8.88, 0.22, 12.71], [-8.1, -2.67, 12.99], [-10.5, -6.2, 13.3], [-8.89, 4.4, 13.54], [-12.47, 0.54, 13.58], [-2.87, -1.56, 13.58], [-6.26, 6.21, 13.61], [-6.89, -3.73, 13.85], [-8.1, 2.91, 14.16], [-5.31, -2.92, 14.44], [-14.73, 0.55, 14.64], [-7.58, -4.66, 15.26], [-5.9, 6.41, 15.46], [-11.27, 0.58, 15.74], [-7.27, -0.38, 16.05], [-4.95, -2.72, 16.29], [-9.85, -4.65, 16.32], [-8.34, 5.06, 16.32], [-2.32, -0.91, 16.36], [-11.81, 2.09, 16.59], [-6.06, -1.44, 16.9], [-10.49, 3.27, 17.19], [-10.66, -6.77, 17.38], [-12.93, 1.78, 18.01], [-2.0, -0.65, 18.2], [-9.38, -3.55, 18.49], [-8.83, 0.53, 18.8], [-10.17, 3.53, 19.03], [-5.59, -0.34, 19.07], [-4.15, -2.44, 19.07], [-7.53, 5.33, 19.1], [-8.17, -4.6, 19.34], [-9.38, 2.04, 19.65], [-6.59, -3.79, 19.93], [-7.85, -0.32, 20.13], [-8.81, -5.43, 20.83], [-7.19, 5.52, 20.96], [-4.39, -0.32, 21.3], [-8.59, -1.26, 21.51], [-6.22, -3.6, 21.78], [-8.25, 2.04, 21.89], [-9.62, 4.21, 21.9], [-3.56, -1.79, 21.94], [-12.98, 1.31, 22.1], [-7.4, -2.36, 22.34], [-11.7, 2.47, 22.84], [-0.91, 0.08, 22.68], [-14.16, 0.94, 23.46], [-3.08, -1.52, 23.76], [-7.87, 3.14, 24.25], [-1.77, -0.25, 24.23], [-11.37, 2.74, 24.81], [-7.61, -1.85, 24.64], [-5.35, -3.16, 24.88], [-8.71, 4.64, 24.91], [-9.33, -5.49, 24.81], [-10.73, 1.09, 25.16], [-7.94, -4.32, 25.32], [-5.75, 6.97, 25.52], [-2.47, 2.31, 43.21], [-13.3, -1.71, 43.18], [-10.75, -5.45, 42.75], [-12.99, 1.79, 42.77], [-10.71, -5.52, 40.02], [-10.39, -2.0, 39.94], [-12.95, 1.73, 39.92], [-13.74, -1.09, 39.7], [-5.65, 6.9, 37.04], [-11.15, -4.83, 36.83], [-13.76, -1.03, 36.83], [-10.75, -1.36, 36.62], [-13.8, -1.04, 33.9], [-8.2, -5.17, 33.69], [-10.81, -1.37, 33.69], [-11.51, -4.23, 33.48], [-3.4, 3.77, 30.84], [-14.17, -0.32, 30.47], [-11.57, -4.21, 30.51], [-8.67, -4.43, 30.46], [-11.52, -4.06, 27.68], [-11.19, -0.5, 27.48], [-8.48, -4.24, 27.62], [-14.51, 0.72, 26.92], [-6.17, -0.22, 43.21], [-5.9, 3.35, 43.18], [-3.34, -0.38, 42.75], [-5.59, 6.86, 42.77], [-3.3, -0.45, 40.02], [-2.98, 3.07, 39.94], [-5.55, 6.8, 39.92], [-6.33, 3.98, 39.7], [-9.35, 4.37, 37.04], [-3.75, 0.24, 36.83], [-6.35, 4.04, 36.83], [-3.35, 3.71, 36.62], [-6.4, 4.03, 33.9], [-0.8, -0.1, 33.69], [-3.4, 3.7, 33.69], [-4.1, 0.84, 33.48], [-7.14, 1.24, 30.86], [-6.79, 4.68, 30.51], [-4.12, 0.92, 30.56], [-1.21, 0.56, 30.18], [-4.36, 0.83, 27.81], [-3.86, 4.33, 27.52], [-1.31, 0.67, 27.07], [-7.68, 5.13, 27.06], [-9.87, -2.76, 43.21], [-9.6, 0.82, 43.18], [-7.05, -2.92, 42.75], [-9.29, 4.32, 42.77], [-7.0, -2.99, 40.02], [-6.69, 0.53, 39.94], [-9.25, 4.27, 39.92], [-10.04, 1.45, 39.7], [-13.05, 1.84, 37.04], [-7.45, -2.29, 36.83], [-10.05, 1.51, 36.83], [-7.05, 1.18, 36.62], [-10.1, 1.5, 33.9], [-4.5, -2.63, 33.69], [-7.1, 1.17, 33.69], [-7.8, -1.69, 33.48], [-10.83, -1.3, 30.85], [-10.51, 2.18, 30.78], [-7.93, -1.58, 30.68], [-4.95, -1.92, 30.58], [-7.86, -1.46, 27.81], [-7.76, 1.81, 27.44], [-5.08, -1.98, 27.87], [-10.95, 2.9, 27.75]], "relaxed_positions_A": [[-13.19, -4.37, 7.41], [-7.63, 1.13, 7.19], [-14.92, -1.84, 7.49], [-6.71, 2.21, 8.16], [-10.42, -2.1, 8.58], [-2.93, 1.29, 8.02], [-9.66, -0.72, 7.77], [-4.88, 7.07, 7.94], [-13.77, -2.96, 8.27], [-9.63, -3.7, 8.65], [-12.21, -1.94, 8.93], [-5.35, 1.52, 9.2], [-3.29, 4.15, 9.99], [-15.79, -0.24, 9.91], [-1.96, 1.44, 10.28], [-6.05, 0.48, 10.56], [-12.02, -1.86, 10.78], [-5.52, 3.82, 10.85], [-10.13, -1.61, 10.56], [-9.21, 0.0, 10.85], [-2.4, 3.01, 11.09], [-13.04, -0.57, 11.47], [-12.1, -3.48, 11.7], [-6.46, 1.71, 11.88], [-3.5, 2.66, 12.52], [-0.72, 0.22, 12.71], [-5.15, 4.93, 12.99], [-7.55, 1.4, 13.3], [-11.84, -3.2, 13.54], [-4.31, 0.54, 13.58], [-11.03, -1.56, 13.58], [-9.21, -1.4, 13.61], [-3.94, 3.87, 13.85], [-11.05, -4.69, 14.16], [-13.47, -2.92, 14.44], [-6.58, 0.55, 14.64], [-4.63, 2.94, 15.26], [-8.85, -1.19, 15.46], [-3.11, 0.58, 15.74], [-15.43, -0.38, 16.05], [-13.11, -2.72, 16.29], [-6.9, 2.95, 16.32], [-11.29, -2.55, 16.32], [-10.47, -0.91, 16.36], [-3.66, 2.09, 16.59], [-14.22, -1.44, 16.9], [-2.33, 3.27, 17.19], [-7.71, 0.84, 17.38], [-4.78, 1.78, 18.01], [-10.15, -0.65, 18.2], [-6.43, 4.06, 18.49], [-0.67, 0.53, 18.8], [-13.12, -4.07, 19.03], [-13.74, -0.34, 19.07], [-12.3, -2.44, 19.07], [-10.48, -2.27, 19.1], [-5.22, 3.0, 19.34], [-12.33, -5.57, 19.65], [-3.64, 3.81, 19.93], [-16.01, -0.32, 20.13], [-5.88, 2.08, 20.78], [-10.17, -2.08, 20.95], [-12.44, -0.17, 21.13], [-5.63, 6.36, 21.5], [-3.32, 3.99, 21.74], [-11.09, -5.44, 21.82], [-12.63, -3.4, 21.75], [-11.86, -1.76, 21.75], [-4.88, 1.21, 22.08], [-4.43, 5.28, 22.37], [-3.54, 2.41, 22.7], [-9.05, -0.19, 22.94], [-6.1, 1.13, 23.45], [-11.87, -1.42, 23.57], [-10.72, -4.56, 24.14], [-10.43, -0.39, 24.17], [-3.11, 2.77, 24.54], [-14.71, -1.28, 24.4], [-13.3, -3.29, 24.91], [-11.46, -3.01, 24.77], [-6.16, 2.66, 24.39], [-2.41, 1.22, 25.14], [-4.76, 3.41, 25.13], [-10.03, -1.88, 25.27], [-10.24, 3.23, 7.41], [-10.58, -6.47, 7.19], [-6.77, -1.84, 7.49], [-9.66, -5.4, 8.16], [-7.47, 5.5, 8.58], [-11.09, 1.29, 8.02], [-1.51, -0.72, 7.77], [-7.83, -0.53, 7.94], [-5.62, -2.96, 8.27], [-6.68, 3.9, 8.65], [-4.06, -1.94, 8.93], [-13.51, 1.52, 9.2], [-6.24, -3.46, 9.99], [-7.64, -0.24, 9.91], [-10.12, 1.44, 10.28], [-14.21, 0.48, 10.56], [-3.87, -1.86, 10.78], [-8.47, -3.78, 10.85], [-7.18, 6.0, 10.56], [-1.06, 0.0, 10.85], [-10.56, 3.01, 11.09], [-4.88, -0.57, 11.47], [-9.15, 4.13, 11.7], [-9.41, -5.89, 11.88], [-11.66, 2.66, 12.52], [-8.88, 0.22, 12.71], [-8.1, -2.67, 12.99], [-10.5, -6.2, 13.3], [-8.89, 4.4, 13.54], [-12.47, 0.54, 13.58], [-2.87, -1.56, 13.58], [-6.26, 6.21, 13.61], [-6.89, -3.73, 13.85], [-8.1, 2.91, 14.16], [-5.31, -2.92, 14.44], [-14.73, 0.55, 14.64], [-7.58, -4.66, 15.26], [-5.9, 6.41, 15.46], [-11.27, 0.58, 15.74], [-7.27, -0.38, 16.05], [-4.95, -2.72, 16.29], [-9.85, -4.65, 16.32], [-8.34, 5.06, 16.32], [-2.32, -0.91, 16.36], [-11.81, 2.09, 16.59], [-6.06, -1.44, 16.9], [-10.49, 3.27, 17.19], [-10.66, -6.77, 17.38], [-12.93, 1.78, 18.01], [-2.0, -0.65, 18.2], [-9.38, -3.55, 18.49], [-8.83, 0.53, 18.8], [-10.17, 3.53, 19.03], [-5.59, -0.34, 19.07], [-4.15, -2.44, 19.07], [-7.53, 5.33, 19.1], [-8.17, -4.6, 19.34], [-9.38, 2.04, 19.65], [-6.59, -3.79, 19.93], [-7.85, -0.32, 20.13], [-8.81, -5.46, 20.81], [-7.19, 5.49, 20.95], [-4.4, -0.34, 21.3], [-8.58, -1.28, 21.51], [-6.21, -3.62, 21.79], [-8.26, 2.02, 21.91], [-9.61, 4.19, 21.88], [-3.56, -1.81, 21.94], [-12.97, 1.29, 22.09], [-7.38, -2.37, 22.34], [-11.68, 2.45, 22.83], [-0.96, 0.09, 22.62], [-14.18, 0.93, 23.42], [-3.07, -1.54, 23.75], [-7.87, 3.13, 24.25], [-1.77, -0.26, 24.2], [-11.36, 2.74, 24.83], [-7.59, -1.85, 24.65], [-5.34, -3.17, 24.89], [-8.7, 4.64, 24.92], [-9.31, -5.52, 24.8], [-10.7, 1.09, 25.15], [-7.93, -4.33, 25.28], [-5.73, 6.95, 25.45], [-2.53, 2.39, 43.33], [-13.36, -1.63, 43.3], [-10.81, -5.37, 42.87], [-13.05, 1.87, 42.88], [-10.76, -5.44, 40.14], [-10.45, -1.92, 40.05], [-13.01, 1.81, 40.03], [-13.79, -1.0, 39.81], [-5.7, 6.99, 37.16], [-11.21, -4.75, 36.95], [-13.81, -0.95, 36.95], [-10.81, -1.27, 36.73], [-13.86, -0.96, 34.02], [-8.26, -5.09, 33.81], [-10.86, -1.28, 33.81], [-11.56, -4.15, 33.59], [-3.47, 3.86, 30.87], [-14.19, -0.28, 30.56], [-11.63, -4.15, 30.59], [-8.68, -4.42, 30.53], [-11.59, -4.03, 27.67], [-11.21, -0.5, 27.5], [-8.56, -4.2, 27.65], [-14.49, 0.69, 26.88], [-6.23, -0.14, 43.33], [-5.96, 3.44, 43.3], [-3.4, -0.3, 42.87], [-5.64, 6.94, 42.88], [-3.36, -0.37, 40.14], [-3.04, 3.15, 40.05], [-5.6, 6.88, 40.03], [-6.39, 4.06, 39.81], [-9.4, 4.45, 37.16], [-3.8, 0.32, 36.95], [-6.41, 4.12, 36.95], [-3.41, 3.8, 36.73], [-6.45, 4.11, 34.02], [-0.85, -0.02, 33.81], [-3.46, 3.78, 33.81], [-4.16, 0.92, 33.59], [-7.19, 1.32, 30.89], [-6.83, 4.72, 30.61], [-4.16, 0.98, 30.63], [-1.23, 0.56, 30.24], [-4.39, 0.89, 27.78], [-3.94, 4.37, 27.53], [-1.33, 0.63, 27.09], [-7.63, 5.13, 27.05], [-9.93, -2.67, 43.33], [-9.66, 0.9, 43.3], [-7.1, -2.84, 42.87], [-9.34, 4.41, 42.88], [-7.06, -2.9, 40.14], [-6.74, 0.62, 40.05], [-9.31, 4.35, 40.03], [-10.09, 1.53, 39.81], [-13.11, 1.92, 37.16], [-7.5, -2.21, 36.95], [-10.11, 1.59, 36.95], [-7.11, 1.26, 36.73], [-10.16, 1.58, 34.02], [-4.55, -2.55, 33.81], [-7.16, 1.25, 33.81], [-7.86, -1.61, 33.59], [-10.89, -1.23, 30.88], [-10.55, 2.23, 30.86], [-7.97, -1.51, 30.75], [-4.96, -1.9, 30.65], [-7.89, -1.4, 27.8], [-7.8, 1.83, 27.46], [-5.08, -1.95, 27.89], [-10.98, 2.89, 27.78]], "largest_force_eV_per_A": 0.015}, "notes_on_the_results": {"warnings": ["Alone, the slab of SrGa₄O₇ has rearranged, moving an atom of O by 2.4 Å. Its bare levels are that slab's, and the work is measured against it."]}, "run_times": ["structure search with the learned potential PET-MAD and D3 (240 atoms): 589 s on 16 vCPUs (Intel Xeon).", "r²SCAN+rVV10 potentials and edges of a bulk crystal in our DFT code, 2 runs (4 to 24 atoms): 5 to 7 s each on 16 vCPUs (AMD EPYC).", "HSE06 band edges of a bulk crystal in our DFT code (24 atoms): 18 s on 60 vCPUs (AMD EPYC).", "HSE06 band edges of a bulk crystal in our DFT code (4 atoms): 21 s on 16 vCPUs (AMD EPYC).", "r²SCAN+rVV10 relaxation of a slab in our DFT code, 3 runs (72 to 240 atoms): 145 to 2,521 s each on 16 vCPUs (Intel Xeon).", "r²SCAN+rVV10 single point of a slab in our DFT code, 3 runs (72 to 240 atoms): 77 to 243 s each on 16 vCPUs (AMD EPYC, Intel Xeon)."]}